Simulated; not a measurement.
{"series": "Guests on sites of In at the intrinsic stacking fault on (1 1 1) in zinc-blende InAs", "what_changes": "the guest", "about": "These values are gathered from the members' own records, and the series may have further members that aren't given here. A pair of members is compared in the methods that have both. The methods disagree on it if two put it in opposite orders, each by more than any stated margin, and it's otherwise too close to tell if one is within that margin. Signs are counted likewise. A percentage is null where the mean size is within the margin. Agreement between methods doesn't show that they're right.", "quantities": [{"quantity": "the segregation energy on the site nearest the fault's middle, in eV", "methods_and_checks": [{"for": ["Be on a site of In, at a charge of −1", "Mg on a site of In, at a charge of −1", "Ca on a site of In, at a charge of −1", "Mn on a site of In, at a charge of −1", "Zn on a site of In, at a charge of −1", "Cd on a site of In, at a charge of −1"], "about": "Each energy is against a site far from the fault, and is negative where the fault binds the guest. The fault is polar: in r²SCAN an electron's potential energy steps by +0.029 eV across it, as the height rises towards the cation face. So a negative guest lies 0.029 eV higher anywhere above the fault, until free carriers screen the step. Its energies are shifted to count from the crystal on the other side, with the repeated cell's own field taken out. Every method takes r²SCAN's step, so they agree more than they otherwise would. r²SCAN relaxed a member in VASP 6.6.1, with plane waves and PAW, and any other functional is a single point on that structure, scaled to its own volume but for HSE06, which had one k-point and adds r²SCAN's change from that to its mesh. No segregation energy has been checked against a measurement. Any checks and tests that are quoted were made in another program, our DFT code, on like cells. On 33 cases in semiconductors, the two programs' segregation energies differed on average by 0.005 eV (2%) in r²SCAN and 0.004 (2%) in HSE06, and at most by 0.04 of 1.5 eV."}, {"for": ["B on a site of In, neutral", "Al on a site of In, neutral", "Sc on a site of In, neutral", "Fe on a site of In, neutral", "Ga on a site of In, neutral", "As on a site of In, neutral", "Y on a site of In, neutral", "Sb on a site of In, neutral", "Tl on a site of In, neutral"], "about": "Each energy is against a site far from the fault, and is negative where the fault binds the guest. r²SCAN relaxed a member in VASP 6.6.1, with plane waves and PAW, and any other functional is a single point on that structure, scaled to its own volume but for HSE06, which had one k-point and adds r²SCAN's change from that to its mesh. No segregation energy has been checked against a measurement. Any checks and tests that are quoted were made in another program, our DFT code, on like cells. On 33 cases in semiconductors, the two programs' segregation energies differed on average by 0.005 eV (2%) in r²SCAN and 0.004 (2%) in HSE06, and at most by 0.04 of 1.5 eV."}, {"for": ["C on a site of In, at a charge of +1", "Si on a site of In, at a charge of +1", "Ti on a site of In, at a charge of +1", "Ge on a site of In, at a charge of +1", "Zr on a site of In, at a charge of +1", "Sn on a site of In, at a charge of +1"], "about": "Each energy is against a site far from the fault, and is negative where the fault binds the guest. The fault is polar: in r²SCAN an electron's potential energy steps by +0.029 eV across it, as the height rises towards the cation face. So a positive guest lies 0.029 eV higher anywhere below the fault, until free carriers screen the step. Its energies are shifted to count from the crystal on the other side, with the repeated cell's own field taken out. Every method takes r²SCAN's step, so they agree more than they otherwise would. r²SCAN relaxed a member in VASP 6.6.1, with plane waves and PAW, and any other functional is a single point on that structure, scaled to its own volume but for HSE06, which had one k-point and adds r²SCAN's change from that to its mesh. No segregation energy has been checked against a measurement. Any checks and tests that are quoted were made in another program, our DFT code, on like cells. On 33 cases in semiconductors, the two programs' segregation energies differed on average by 0.005 eV (2%) in r²SCAN and 0.004 (2%) in HSE06, and at most by 0.04 of 1.5 eV."}], "members": [{"member": "Be on a site of In, at a charge of −1", "r2SCAN": 0.056, "HSE06": 0.05, "PBEsol": 0.049}, {"member": "B on a site of In, neutral", "r2SCAN": 0.036, "HSE06": 0.027, "PBEsol": 0.024}, {"member": "C on a site of In, at a charge of +1", "r2SCAN": 0.023, "HSE06": 0.01, "PBEsol": 0.007}, {"member": "Mg on a site of In, at a charge of −1", "r2SCAN": 0.008, "HSE06": 0.007, "PBEsol": 0.005}, {"member": "Al on a site of In, neutral", "r2SCAN": 0.01, "HSE06": 0.008, "PBEsol": 0.005}, {"member": "Si on a site of In, at a charge of +1", "r2SCAN": 0.026, "HSE06": 0.023, "PBEsol": 0.02}, {"member": "Ca on a site of In, at a charge of −1", "r2SCAN": -0.072, "HSE06": -0.066, "PBEsol": -0.073}, {"member": "Sc on a site of In, neutral", "r2SCAN": -0.068, "HSE06": -0.064, "PBEsol": -0.078}, {"member": "Ti on a site of In, at a charge of +1", "r2SCAN": -0.051, "HSE06": -0.049, "PBEsol": -0.066}, {"member": "Mn on a site of In, at a charge of −1", "r2SCAN": 0.019, "HSE06": 0.01, "PBEsol": 0.02}, {"member": "Fe on a site of In, neutral", "r2SCAN": -0.007, "HSE06": -0.014, "PBEsol": -0.012}, {"member": "Zn on a site of In, at a charge of −1", "r2SCAN": 0.045, "HSE06": 0.038, "PBEsol": 0.044}, {"member": "Ga on a site of In, neutral", "r2SCAN": 0.02, "HSE06": 0.017, "PBEsol": 0.017}, {"member": "Ge on a site of In, at a charge of +1", "r2SCAN": 0.03, "HSE06": 0.027, "PBEsol": 0.027}, {"member": "As on a site of In, neutral", "r2SCAN": -0.052, "HSE06": -0.051, "PBEsol": -0.055}, {"member": "Y on a site of In, neutral", "r2SCAN": -0.109, "HSE06": -0.102, "PBEsol": -0.116}, {"member": "Zr on a site of In, at a charge of +1", "r2SCAN": -0.091, "HSE06": -0.087, "PBEsol": -0.106}, {"member": "Cd on a site of In, at a charge of −1", "r2SCAN": 0.022, "HSE06": 0.019, "PBEsol": 0.025}, {"member": "Sn on a site of In, at a charge of +1", "r2SCAN": 0.016, "HSE06": 0.015, "PBEsol": 0.015}, {"member": "Sb on a site of In, neutral", "r2SCAN": -0.075, "HSE06": -0.076, "PBEsol": -0.071}, {"member": "Tl on a site of In, neutral", "r2SCAN": 0.008, "HSE06": 0.008, "PBEsol": 0.011}], "agreement": {"margin": 0.01, "all methods": {"on_each_member's_sign": {"agree": 15, "disagree": 0, "too_close_to_tell": 6}, "on_each_pair's_order": {"agree": 159, "disagree": 0, "too_close_to_tell": 51}}, "HSE06 against r2SCAN": {"on_each_member's_sign": {"agree": 15, "disagree": 0, "too_close_to_tell": 6}, "on_each_pair's_order": {"agree": 167, "disagree": 0, "too_close_to_tell": 43}, "mean_difference": -0.0021, "mean_absolute_difference_as_percent_of_the_mean_size": 10.9, "mean_absolute_difference_in_changes_between_members_as_percent_of_their_mean_size": 10.8}, "PBEsol against r2SCAN": {"on_each_member's_sign": {"agree": 16, "disagree": 0, "too_close_to_tell": 5}, "on_each_pair's_order": {"agree": 161, "disagree": 0, "too_close_to_tell": 49}, "mean_difference": -0.00486, "mean_absolute_difference_as_percent_of_the_mean_size": 14.7, "mean_absolute_difference_in_changes_between_members_as_percent_of_their_mean_size": 12.4}}}, {"quantity": "the segregation energy on the next site, 3.1 Å from the fault's middle, in eV", "methods_and_checks": [{"for": ["Be on a site of In, at a charge of −1", "Mg on a site of In, at a charge of −1", "Ca on a site of In, at a charge of −1", "Mn on a site of In, at a charge of −1", "Zn on a site of In, at a charge of −1", "Cd on a site of In, at a charge of −1"], "about": "Each energy is against a site far from the fault, and is negative where the fault binds the guest. The fault is polar: in r²SCAN an electron's potential energy steps by +0.029 eV across it, as the height rises towards the cation face. So a negative guest lies 0.029 eV higher anywhere above the fault, until free carriers screen the step. Its energies are shifted to count from the crystal on the other side, with the repeated cell's own field taken out. Every method takes r²SCAN's step, so they agree more than they otherwise would. r²SCAN relaxed a member in VASP 6.6.1, with plane waves and PAW, and any other functional is a single point on that structure, scaled to its own volume but for HSE06, which had one k-point and adds r²SCAN's change from that to its mesh. No segregation energy has been checked against a measurement. Any checks and tests that are quoted were made in another program, our DFT code, on like cells. On 33 cases in semiconductors, the two programs' segregation energies differed on average by 0.005 eV (2%) in r²SCAN and 0.004 (2%) in HSE06, and at most by 0.04 of 1.5 eV."}, {"for": ["B on a site of In, neutral", "Al on a site of In, neutral", "Sc on a site of In, neutral", "Fe on a site of In, neutral", "Ga on a site of In, neutral", "As on a site of In, neutral", "Y on a site of In, neutral", "Sb on a site of In, neutral", "Tl on a site of In, neutral"], "about": "Each energy is against a site far from the fault, and is negative where the fault binds the guest. r²SCAN relaxed a member in VASP 6.6.1, with plane waves and PAW, and any other functional is a single point on that structure, scaled to its own volume but for HSE06, which had one k-point and adds r²SCAN's change from that to its mesh. No segregation energy has been checked against a measurement. Any checks and tests that are quoted were made in another program, our DFT code, on like cells. On 33 cases in semiconductors, the two programs' segregation energies differed on average by 0.005 eV (2%) in r²SCAN and 0.004 (2%) in HSE06, and at most by 0.04 of 1.5 eV."}, {"for": ["C on a site of In, at a charge of +1", "Si on a site of In, at a charge of +1", "Ti on a site of In, at a charge of +1", "Ge on a site of In, at a charge of +1", "Zr on a site of In, at a charge of +1", "Sn on a site of In, at a charge of +1"], "about": "Each energy is against a site far from the fault, and is negative where the fault binds the guest. The fault is polar: in r²SCAN an electron's potential energy steps by +0.029 eV across it, as the height rises towards the cation face. So a positive guest lies 0.029 eV higher anywhere below the fault, until free carriers screen the step. Its energies are shifted to count from the crystal on the other side, with the repeated cell's own field taken out. Every method takes r²SCAN's step, so they agree more than they otherwise would. r²SCAN relaxed a member in VASP 6.6.1, with plane waves and PAW, and any other functional is a single point on that structure, scaled to its own volume but for HSE06, which had one k-point and adds r²SCAN's change from that to its mesh. No segregation energy has been checked against a measurement. Any checks and tests that are quoted were made in another program, our DFT code, on like cells. On 33 cases in semiconductors, the two programs' segregation energies differed on average by 0.005 eV (2%) in r²SCAN and 0.004 (2%) in HSE06, and at most by 0.04 of 1.5 eV."}], "members": [{"member": "Be on a site of In, at a charge of −1", "r2SCAN": 0.04, "HSE06": 0.035, "PBEsol": 0.038}, {"member": "B on a site of In, neutral", "r2SCAN": 0.061, "HSE06": 0.051, "PBEsol": 0.054}, {"member": "C on a site of In, at a charge of +1", "r2SCAN": 0.087, "HSE06": 0.076, "PBEsol": 0.076}, {"member": "Mg on a site of In, at a charge of −1", "r2SCAN": -0.005, "HSE06": -0.006, "PBEsol": -0.006}, {"member": "Al on a site of In, neutral", "r2SCAN": 0.013, "HSE06": 0.011, "PBEsol": 0.01}, {"member": "Si on a site of In, at a charge of +1", "r2SCAN": 0.053, "HSE06": 0.051, "PBEsol": 0.048}, {"member": "Ca on a site of In, at a charge of −1", "r2SCAN": -0.045, "HSE06": -0.043, "PBEsol": -0.049}, {"member": "Sc on a site of In, neutral", "r2SCAN": -0.048, "HSE06": -0.045, "PBEsol": -0.057}, {"member": "Ti on a site of In, at a charge of +1", "r2SCAN": -0.031, "HSE06": -0.029, "PBEsol": -0.043}, {"member": "Mn on a site of In, at a charge of −1", "r2SCAN": -0.001, "HSE06": -0.004, "PBEsol": 0.001}, {"member": "Fe on a site of In, neutral", "r2SCAN": -0.011, "HSE06": -0.014, "PBEsol": -0.016}, {"member": "Zn on a site of In, at a charge of −1", "r2SCAN": 0.022, "HSE06": 0.017, "PBEsol": 0.022}, {"member": "Ga on a site of In, neutral", "r2SCAN": 0.019, "HSE06": 0.016, "PBEsol": 0.017}, {"member": "Ge on a site of In, at a charge of +1", "r2SCAN": 0.049, "HSE06": 0.047, "PBEsol": 0.045}, {"member": "As on a site of In, neutral", "r2SCAN": -0.007, "HSE06": -0.009, "PBEsol": -0.007}, {"member": "Y on a site of In, neutral", "r2SCAN": -0.063, "HSE06": -0.059, "PBEsol": -0.072}, {"member": "Zr on a site of In, at a charge of +1", "r2SCAN": -0.052, "HSE06": -0.048, "PBEsol": -0.064}, {"member": "Cd on a site of In, at a charge of −1", "r2SCAN": 0.003, "HSE06": 0.0, "PBEsol": 0.006}, {"member": "Sn on a site of In, at a charge of +1", "r2SCAN": 0.031, "HSE06": 0.032, "PBEsol": 0.03}, {"member": "Sb on a site of In, neutral", "r2SCAN": -0.018, "HSE06": -0.021, "PBEsol": -0.015}, {"member": "Tl on a site of In, neutral", "r2SCAN": 0.0, "HSE06": 0.0, "PBEsol": 0.001}], "agreement": {"margin": 0.01, "all methods": {"on_each_member's_sign": {"agree": 15, "disagree": 0, "too_close_to_tell": 6}, "on_each_pair's_order": {"agree": 175, "disagree": 0, "too_close_to_tell": 35}}, "HSE06 against r2SCAN": {"on_each_member's_sign": {"agree": 16, "disagree": 0, "too_close_to_tell": 5}, "on_each_pair's_order": {"agree": 182, "disagree": 0, "too_close_to_tell": 28}, "mean_difference": -0.00186, "mean_absolute_difference_as_percent_of_the_mean_size": 10.8, "mean_absolute_difference_in_changes_between_members_as_percent_of_their_mean_size": 9.4}, "PBEsol against r2SCAN": {"on_each_member's_sign": {"agree": 15, "disagree": 0, "too_close_to_tell": 6}, "on_each_pair's_order": {"agree": 176, "disagree": 0, "too_close_to_tell": 34}, "mean_difference": -0.00371, "mean_absolute_difference_as_percent_of_the_mean_size": 14.6, "mean_absolute_difference_in_changes_between_members_as_percent_of_their_mean_size": 11.9}}}]}